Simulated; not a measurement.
{"series": "Pairs of Ag on a site of Zn with a defect on a site of O in wurtzite ZnO, at the charge +1", "what_changes": "the partner", "about": "These values are gathered from the members' own records, and the series may have further members that aren't given here. A pair of members is compared in the methods that have both. The methods disagree on it if two put it in opposite orders, each by more than any stated margin, and it's otherwise too close to tell if one is within that margin. Signs are counted likewise. A percentage is null where the mean size is within the margin. Agreement between methods doesn't show that they're right.", "quantities": [{"quantity": "the relaxation volume with the Fermi level tied to the conduction band's edge, in Å³", "methods_and_checks": ["Plane-wave PAW DFT, from supercells' stresses, with each method on its own lattice. Against measurements, and as a share of their mean size, HSE06 missed the volumes of 12 dopants in Si, Ge, GaAs and diamond by 20% on average, the pressure shifts of 16 levels in Si, Ge, GaAs and InP by 19%, and the traceless dipoles of 6 defects in Si and diamond by 26%, with every clear sign right. Most of those levels' shifts are largely the band's own. No other host was checked, and so no oxide or nitride."], "members": [{"member": "F on a site of O", "HSE06": 13.9, "DD-r²SCAN": 13.1, "r²SCAN": 12.9}, {"member": "a vacancy of O", "HSE06": 15.8, "DD-r²SCAN": 14.1, "r²SCAN": 10.7, "HSEsol": 14.1}], "agreement": {"margin": 0.7, "all methods": {"on_each_member's_sign": {"agree": 2, "disagree": 0}, "on_each_pair's_order": {"agree": 0, "disagree": 1}}, "DD-r²SCAN against HSE06": {"on_each_member's_sign": {"agree": 2, "disagree": 0}, "on_each_pair's_order": {"agree": 1, "disagree": 0}, "mean_difference": -1.25, "mean_absolute_difference_as_percent_of_the_mean_size": 8.4, "mean_absolute_difference_in_changes_between_members_as_percent_of_their_mean_size": 47.4}, "r²SCAN against HSE06": {"on_each_member's_sign": {"agree": 2, "disagree": 0}, "on_each_pair's_order": {"agree": 0, "disagree": 1}, "mean_difference": -3.05, "mean_absolute_difference_as_percent_of_the_mean_size": 20.5, "mean_absolute_difference_in_changes_between_members_as_percent_of_their_mean_size": 215.8}}}]}